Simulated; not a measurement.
{"formula": "TaNiP8", "space_group": "P-31c", "property": "orbital make-up of the electronic states", "method": {"name": "r²SCAN, with Löwdin's projections of the states", "program": "our DFT code", "known_error": "In our tests on 61 crystals, our DFT code and VASP agreed within 0.05 eV on a centre and 1 point on a share nine times in ten, but another choice of orbitals often changes a share by 10 to 60% of itself, and typically moves a centre by 0.1 eV, or by 0.3 for an early metal's d and 0.7 for a metal's p."}, "notes": ["Our DFT code projects the states on free atoms' orbitals, made orthogonal by Löwdin's method, and our own script averages over energy, so counts and shares are approximate.", "A shell's centre is the mean energy of the middle 80% of its filled states, over all its element's atoms, and its marks are the means around their 10% and 90% points. Its count includes its share of the bonds, so a formally empty shell has one too.", "Energies are from the Fermi level, and states are counted down to −12 eV, or −17 for Ta 5d and P 3p. A shell may have gaps between its marks, so its centre is a mean and needn't be a level. Weight in a distant band can pull a mark far out, and the centre too.", "Densities of states are of both spins, and are converged to about 5%, except beside narrow peaks and in dips. Those at the Fermi level are averaged over about 0.1 eV, so beside a steep edge they take in its tail.", "The rest of the states lies in shells that aren't named, such as most elements' outer s, or in no orbital, as between the atoms. Most metals' empty p shells aren't projected on, so their neighbours' counts and shares take in part of that weight.", "These states are calculated without spin–orbit coupling, which would split Ta 5d."], "values": {"filled_shells": {"Ta 5d": {"electrons_per_atom": 4.2, "centre_eV": -3.02, "lower_mark_eV": -8.6, "upper_mark_eV": -0.3}, "Ni 3d": {"electrons_per_atom": 8.7, "centre_eV": -3.19, "lower_mark_eV": -4.8, "upper_mark_eV": -2.0}, "P 3p": {"electrons_per_atom": 3.4, "centre_eV": -4.91, "lower_mark_eV": -10.5, "upper_mark_eV": -1.7}}, "states_at_the_fermi_level_per_eV_per_atom": 0.38, "mean_states_per_eV_per_atom_in_ranges_from_the_fermi_level": {"−1.5 to 0 eV": 0.33, "−0.3 to 0 eV": 0.31, "0 to 0.3 eV": 0.31, "0 to 1.5 eV": 0.33}, "shares_at_the_fermi_level_percent": {"Ta 5d": 43, "P 3p": 38, "Ni 3d": 6, "the rest": 13}, "states_at_the_fermi_level_per_eV_per_atom_of_its_element": {"Ta 5d": 1.6, "Ni 3d": 0.24, "P 3p": 0.18}}, "structure": {"cell": {"a": 6.292, "c": 8.872}, "sites": [["Ta", "2c", "1/3", "2/3", 0.25], ["Ni", "2b", 0, 0, 0], ["P", "4f", "1/3", "2/3", 0.5396], ["P", "12i", 0.0483, 0.3198, 0.6521]], "relaxed_in": "r²SCAN", "starting_structure": "a guess, made by putting other elements into another crystal's structure, and relaxing or resizing it with learned potentials"}, "ground_state": {"method": "r²SCAN", "program": "our DFT code", "energy_above_hull_meV_per_atom": 36, "magnetic_order": "none"}, "notes_on_the_results": {"notes": ["Within 1.5 eV of the Fermi level the density of states, per eV and atom and averaged over about 0.1 eV, is highest (0.50) at −0.75 eV. It stays above half of that from −1.18 to +0.23 eV. Within 1.5 eV of the Fermi level it is lowest (0.057) at the lower end of that range."]}, "run_times": {"this_property": ["Our DFT code, r²SCAN single point with density of states (20 atoms, 196 k-points, 1,152-point k-mesh for the density of states): 24 s on 16 vCPUs (AMD EPYC)."]}}